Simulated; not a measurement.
{"material": "P2₁2₁2₁ BeO₂H₂(001) on P4₁2₁2 TeO₂(101)", "family": "junctions of semiconductors and insulators", "design": {"substrate": "TeO2", "film": "BeO2H2", "fit": 1}, "method": "One abrupt interface between two stoichiometric slabs in vacuum, at 0 K, with the film strained to the substrate. Indices are on the axes of each space group's standard setting. Each crystal was relaxed beforehand in r²SCAN+rVV10 in VASP. The learned potential PET-MAD ranked its faces and endings, and with D3 chose the arrangement, and but for magnetic metals and some other magnets set the film's thinning and inner displacements and each slab's far face, which DFT holds as they are. r²SCAN+rVV10 in our DFT code (PAW, 480 eV, dipole correction) relaxed up to 6 Å on each side of the interface, and the same atoms of each slab alone, for up to three pairs of endings. The values are those of the pair with the highest work of separation less the cost of its two cuts, which is the potential's less what the bare slabs gain in DFT. Band edges are those of the unstrained bulk crystals in HSE06, plus any spin–orbit shift from r²SCAN in VASP, lined up by the atoms' potentials in each slab's middle, and followed to the interface along any field there.", "check_against_measurements": {"summary": "The valence offsets were compared with published measurements on 103 pairs, whatever face was measured, and the conduction offsets on 40, many of them derived from measured gaps. They were 0.91 and 0.93 eV off (root mean square). Half of the valence offsets were within 0.38 eV, but 19 missed by over 1 eV, and the worst by 3.9 eV. Sorted afterwards, those with a face that is said to be made neutral by a partly filled plane, or with a warning of a field, did no better than predicting no change, and those with a gap of over 6 eV were about 1.2 eV off. The work and the dipole are unchecked. About a fifth of the library was added after this comparison: most of its magnets, ordered alloys and semimetals, every crystal of over 24 atoms, and those with Pr, Nd or a noble gas.", "properties": {"valence offset": {"bar": "missed, with a mean error in a change of 0.92 eV, against a bar of 0.35 and 1.76 for predicting no change", "least_change_taken_as_resolved": "0.95 eV"}, "conduction offset": {"bar": "missed, with a mean error in a change of 0.70 eV, against a bar of 0.35 and 1.42 for predicting no change", "least_change_taken_as_resolved": "0.95 eV"}}}, "warnings": ["Nothing tests how far the two crystals would react in time, or whether this interface could be grown. Other faces, endings or oxygen contents can give very different values."], "caution": "Some of these results are doubtful; see the notes after them.", "substrate": {"formula": "TeO2", "space_group": "P4_12_12", "lattice_lengths_A": [4.776, 4.776, 7.6], "face": "(101)", "cells_in_the_ending": 1, "outer_planes_before_relaxing": "TeO₂, TeO at 0.9 Å, O at 1.2 Å, TeO at 1.7 Å", "on_the_relaxed_bare_face": "each element's outermost atom lies at a depth of 0.0 Å for O and 0.1 Å for Te", "hse06_gap_eV": 4.13, "r2scan_rvv10_gap_without_spin_orbit_coupling_eV": 3.46, "spin_orbit_coupling_included": true, "bare_ionisation_energy_eV": 7.07, "bare_electron_affinity_eV": 2.94}, "film": {"formula": "BeO2H2", "space_group": "P2_12_12_1", "lattice_lengths_A": [4.432, 4.564, 6.957], "face": "(001)", "cells_in_the_ending": 1, "outer_planes_before_relaxing": "OH, Be at 0.5 Å, OH at 1.2 Å, OH at 1.6 Å", "on_the_relaxed_bare_face": "each element's outermost atom lies at a depth of 0.0 Å for H, 0.3 Å for O and 1.0 Å for Be", "note": "The lattice lengths are the unstrained crystal's, and the bare levels the strained film's.", "hse06_gap_eV": 7.6, "r2scan_rvv10_gap_without_spin_orbit_coupling_eV": 6.24, "spin_orbit_coupling_included": false, "bare_ionisation_energy_eV": 8.72, "bare_electron_affinity_eV": 1.12}, "fit": "2 cells of BeO₂H₂(001) on 1 of TeO₂(101), with [010] along [010], in 42.9 Å² and 160 atoms; the film is strained by +4.6% and +1.3% in the plane and −2.4% along its normal", "values": {"valence_offset_eV": -1.32, "conduction_offset_eV": 2.16, "work_of_separation_J_per_m2": 0.7, "shortest_distance_across_A": 1.65, "interface_dipole_eV": 0.33, "alignment": "straddling (type I), with the lower conduction edge in TeO₂ and the higher valence edge in TeO₂"}, "standard_errors": {}, "definitions": {"valence_offset_eV": "The film's valence edge less the substrate's.", "conduction_offset_eV": "The film's conduction edge less the substrate's.", "work_of_separation_J_per_m2": "The energy to part the interface into two relaxed slabs, with the film still strained.", "shortest_distance_across_A": "The shortest distance between an atom of the substrate and one of the film.", "interface_dipole_eV": "How far joining raises the film's levels against the substrate's, from where a common vacuum level puts them."}, "search": ["the learned potential PET-MAD, with D3's dispersion, relaxed 64 placings of 2 pairs of endings, and has a work of separation of 0.73 J/m² for this one", "TeO₂ ends, before relaxing and in one cell of its face, in TeO₂, TeO at 0.9 Å, O at 1.2 Å, TeO at 1.7 Å", "BeO₂H₂ ends, before relaxing and in one cell of its face, in OH, Be at 0.5 Å, OH at 1.2 Å, OH at 1.6 Å", "BeO₂H₂ is chiral, and the search may have laid it in either hand"], "other_endings": ["in the same DFT with BeO₂H₂ ending in H, O at 0.4 Å, Be at 1.1 Å, OH at 1.6 Å (the cut goes through a plane of O₂H, and leaves it partly filled, with O), which ranks 0.31 J/m² behind: valence offset −2.11 eV, conduction offset +1.37 eV, dipole −0.74 eV and work of separation 0.44 J/m², with a bare ionisation energy of 8.43 eV for BeO₂H₂ and H–O nearest across (its joined cell's furthest atom, of H, moved 1.42 Å; less sure, for a rearranged joined cell)"], "bonding": "shortest distance across 1.65 Å (Be–O, the film's atom first); contacts within 1.17 times their covalent radii and 0.7 Å of both atoms' shortest: Be–O 4.7 per nm² at 1.65–1.68 Å, O–Te 4.7 per nm² at 2.21–2.37 Å", "structure": {"cell_A": [[4.776, 0.0, 0.0], [0.0, 8.976, 0.0], [0.0, 0.0, 50.4]], "symbols": "Te O O O Te O O Te O O O Te Te O O O Te O O Te O O O Te Te O O O Te O O Te O O O Te Te O O O Te O O Te O O O Te Te O O O Te O O Te O O O Te O H Be H O O H Be H O O H Be H O O H Be H O O H Be H O O H Be H O O H Be H O O H Be H O O H Be H O O H Be H O O H Be H O O H Be H O O H Be H O O H Be H O O H Be H O O H Be H O O H Be H O O H Be H O O H Be H O O H Be H O", "substrate_atoms": 60, "positions_from_the_learned_potential_A": [[4.73, 7.47, 6.95], [0.72, 5.41, 7.09], [3.87, 0.23, 6.85], [4.03, 2.97, 7.35], [2.68, 1.7, 7.68], [3.37, 6.71, 8.03], [1.03, 8.15, 8.44], [0.17, 4.39, 8.57], [1.56, 3.12, 8.83], [1.62, 5.57, 9.72], [3.11, 1.05, 9.42], [2.27, 7.32, 9.71], [4.69, 1.4, 10.86], [0.66, 7.74, 11.02], [4.13, 3.18, 11.07], [3.63, 5.8, 11.58], [2.5, 4.29, 11.88], [3.54, 0.51, 12.08], [1.16, 1.86, 12.5], [0.11, 7.05, 12.71], [1.23, 5.57, 12.99], [1.73, 8.14, 13.52], [3.04, 3.69, 13.58], [2.28, 0.96, 13.72], [4.67, 3.95, 14.91], [0.66, 1.22, 15.05], [4.12, 5.74, 15.11], [3.62, 8.32, 15.64], [2.5, 6.83, 15.92], [3.54, 3.05, 16.13], [1.16, 4.4, 16.55], [0.11, 0.62, 16.75], [1.23, 8.11, 17.04], [1.73, 1.71, 17.56], [3.04, 6.23, 17.63], [2.28, 3.5, 17.76], [4.67, 6.49, 18.96], [0.66, 3.76, 19.09], [4.12, 8.29, 19.16], [3.62, 1.88, 19.68], [2.5, 0.4, 19.97], [3.54, 5.59, 20.17], [1.16, 6.94, 20.59], [0.13, 3.17, 20.82], [1.22, 1.65, 21.13], [1.75, 4.23, 21.63], [3.06, 8.7, 21.66], [2.25, 6.05, 21.84], [4.7, 0.01, 22.96], [0.64, 6.37, 23.1], [3.95, 1.66, 23.4], [4.55, 3.94, 24.42], [2.74, 3.18, 24.4], [3.56, 7.96, 24.15], [1.22, 0.51, 24.61], [0.42, 5.75, 24.96], [2.21, 5.08, 24.8], [1.91, 7.23, 26.19], [2.73, 2.7, 26.19], [2.62, 8.89, 25.7], [3.58, 4.0, 43.26], [2.69, 3.79, 43.55], [4.25, 2.86, 42.53], [3.43, 0.83, 42.47], [0.97, 3.01, 42.16], [3.41, 1.69, 41.93], [1.15, 3.95, 41.96], [2.01, 2.14, 41.23], [0.21, 1.05, 40.85], [1.15, 0.86, 40.74], [2.44, 3.1, 39.97], [3.38, 3.31, 39.85], [1.55, 4.37, 39.49], [2.54, 1.67, 38.87], [0.15, 3.83, 38.83], [2.53, 0.77, 38.49], [0.27, 2.96, 38.41], [3.92, 0.23, 37.84], [0.99, 1.22, 37.4], [0.05, 1.49, 37.32], [3.5, 3.73, 36.61], [2.56, 3.58, 36.48], [4.39, 2.47, 36.09], [3.39, 0.7, 35.48], [1.01, 3.01, 35.43], [3.4, 1.6, 35.1], [0.89, 3.89, 35.01], [2.01, 2.14, 34.44], [0.17, 1.15, 34.0], [1.1, 0.89, 33.92], [2.44, 3.13, 33.21], [3.38, 3.27, 33.06], [1.54, 4.39, 32.7], [2.54, 1.67, 32.08], [0.15, 3.83, 32.03], [2.53, 0.77, 31.7], [0.27, 2.96, 31.62], [3.94, 0.24, 31.05], [1.03, 1.24, 30.63], [0.1, 1.49, 30.52], [3.58, 3.73, 29.78], [2.66, 3.47, 29.65], [4.51, 2.47, 29.25], [3.42, 0.72, 28.76], [1.14, 2.99, 28.55], [3.5, 1.59, 28.34], [0.99, 3.84, 28.06], [2.15, 2.1, 27.64], [0.44, 1.01, 26.96], [1.31, 0.74, 27.29], [3.58, 8.49, 43.26], [2.69, 8.28, 43.55], [4.25, 7.35, 42.53], [3.43, 5.32, 42.47], [0.97, 7.5, 42.16], [3.41, 6.18, 41.93], [1.15, 8.44, 41.96], [2.01, 6.62, 41.23], [0.21, 5.54, 40.85], [1.15, 5.35, 40.74], [2.44, 7.59, 39.97], [3.38, 7.79, 39.85], [1.55, 8.86, 39.49], [2.54, 6.16, 38.87], [0.15, 8.32, 38.83], [2.53, 5.26, 38.49], [0.27, 7.45, 38.41], [3.92, 4.72, 37.84], [0.99, 5.7, 37.4], [0.05, 5.97, 37.32], [3.5, 8.22, 36.61], [2.56, 8.07, 36.48], [4.39, 6.95, 36.09], [3.39, 5.19, 35.48], [1.01, 7.5, 35.43], [3.4, 6.09, 35.1], [0.89, 8.37, 35.01], [2.01, 6.62, 34.44], [0.17, 5.64, 34.0], [1.1, 5.38, 33.92], [2.44, 7.61, 33.21], [3.38, 7.76, 33.06], [1.54, 8.88, 32.7], [2.54, 6.16, 32.08], [0.15, 8.32, 32.03], [2.53, 5.26, 31.7], [0.27, 7.45, 31.62], [3.93, 4.71, 31.04], [0.94, 5.77, 30.53], [4.77, 5.99, 30.53], [3.45, 8.24, 29.83], [2.5, 8.05, 29.76], [4.28, 6.95, 29.3], [3.2, 5.18, 28.72], [0.9, 7.45, 28.64], [3.22, 6.08, 28.33], [0.89, 8.34, 28.24], [1.77, 6.48, 27.65], [4.7, 5.44, 27.55], [0.82, 5.22, 27.23]], "relaxed_positions_A": [[4.73, 7.47, 6.95], [0.72, 5.41, 7.09], [3.87, 0.23, 6.85], [4.03, 2.97, 7.35], [2.68, 1.7, 7.68], [3.37, 6.71, 8.03], [1.03, 8.15, 8.44], [0.17, 4.39, 8.57], [1.56, 3.12, 8.83], [1.62, 5.57, 9.72], [3.11, 1.05, 9.42], [2.27, 7.32, 9.71], [4.69, 1.4, 10.86], [0.66, 7.74, 11.02], [4.13, 3.18, 11.07], [3.63, 5.8, 11.58], [2.5, 4.29, 11.88], [3.54, 0.51, 12.08], [1.16, 1.86, 12.5], [0.11, 7.05, 12.71], [1.23, 5.57, 12.99], [1.73, 8.14, 13.52], [3.04, 3.69, 13.58], [2.28, 0.96, 13.72], [4.67, 3.95, 14.91], [0.66, 1.22, 15.05], [4.12, 5.74, 15.11], [3.62, 8.32, 15.64], [2.5, 6.83, 15.92], [3.54, 3.05, 16.13], [1.16, 4.4, 16.55], [0.11, 0.62, 16.75], [1.23, 8.11, 17.04], [1.73, 1.71, 17.56], [3.04, 6.23, 17.63], [2.28, 3.5, 17.76], [4.67, 6.49, 18.96], [0.66, 3.76, 19.09], [4.12, 8.29, 19.16], [3.62, 1.88, 19.68], [2.5, 0.4, 19.97], [3.54, 5.59, 20.17], [1.16, 6.94, 20.59], [0.13, 3.17, 20.81], [1.22, 1.66, 21.13], [1.73, 4.24, 21.63], [3.05, 8.73, 21.66], [2.25, 6.05, 21.83], [4.69, 0.0, 22.97], [0.66, 6.37, 23.11], [3.96, 1.65, 23.44], [4.53, 3.96, 24.4], [2.74, 3.17, 24.38], [3.55, 7.97, 24.14], [1.22, 0.45, 24.6], [0.43, 5.74, 24.95], [2.19, 5.05, 24.81], [1.93, 7.21, 26.19], [2.72, 2.66, 26.15], [2.62, 8.87, 25.7], [3.57, 4.0, 43.26], [2.68, 3.79, 43.55], [4.24, 2.85, 42.53], [3.42, 0.82, 42.46], [0.96, 3.0, 42.16], [3.4, 1.68, 41.93], [1.14, 3.94, 41.96], [2.0, 2.13, 41.23], [0.2, 1.04, 40.85], [1.14, 0.85, 40.73], [2.43, 3.09, 39.97], [3.37, 3.3, 39.85], [1.54, 4.37, 39.49], [2.53, 1.66, 38.87], [0.14, 3.82, 38.83], [2.52, 0.76, 38.49], [0.27, 2.95, 38.41], [3.92, 0.22, 37.84], [0.98, 1.21, 37.4], [0.05, 1.48, 37.32], [3.49, 3.72, 36.61], [2.55, 3.57, 36.48], [4.38, 2.46, 36.09], [3.38, 0.69, 35.47], [1.0, 3.01, 35.43], [3.39, 1.59, 35.09], [0.89, 3.88, 35.01], [2.01, 2.13, 34.44], [0.16, 1.14, 34.0], [1.09, 0.88, 33.92], [2.43, 3.12, 33.21], [3.37, 3.27, 33.06], [1.54, 4.38, 32.7], [2.53, 1.66, 32.08], [0.14, 3.82, 32.03], [2.52, 0.76, 31.7], [0.27, 2.95, 31.62], [3.93, 0.24, 31.05], [1.03, 1.23, 30.64], [0.09, 1.48, 30.52], [3.58, 3.72, 29.77], [2.65, 3.46, 29.64], [4.52, 2.46, 29.25], [3.43, 0.71, 28.75], [1.15, 2.98, 28.54], [3.51, 1.58, 28.32], [1.0, 3.83, 28.05], [2.15, 2.08, 27.63], [0.43, 0.98, 26.98], [1.31, 0.72, 27.28], [3.57, 8.48, 43.26], [2.68, 8.27, 43.55], [4.24, 7.34, 42.53], [3.42, 5.31, 42.46], [0.96, 7.49, 42.16], [3.4, 6.17, 41.93], [1.14, 8.43, 41.96], [2.0, 6.62, 41.23], [0.2, 5.53, 40.85], [1.14, 5.34, 40.73], [2.43, 7.58, 39.97], [3.37, 7.79, 39.85], [1.54, 8.85, 39.49], [2.53, 6.15, 38.87], [0.14, 8.31, 38.83], [2.52, 5.25, 38.49], [0.27, 7.44, 38.41], [3.92, 4.71, 37.84], [0.98, 5.7, 37.4], [0.05, 5.97, 37.32], [3.49, 8.21, 36.61], [2.55, 8.06, 36.48], [4.38, 6.95, 36.09], [3.38, 5.18, 35.47], [1.0, 7.5, 35.43], [3.39, 6.08, 35.09], [0.89, 8.37, 35.01], [2.01, 6.62, 34.44], [0.16, 5.63, 34.0], [1.09, 5.37, 33.92], [2.43, 7.61, 33.21], [3.37, 7.75, 33.06], [1.54, 8.87, 32.7], [2.53, 6.15, 32.08], [0.14, 8.31, 32.03], [2.52, 5.25, 31.7], [0.27, 7.44, 31.62], [3.92, 4.7, 31.04], [0.94, 5.76, 30.54], [4.77, 5.98, 30.53], [3.44, 8.23, 29.82], [2.49, 8.05, 29.76], [4.27, 6.95, 29.31], [3.21, 5.17, 28.73], [0.88, 7.43, 28.63], [3.21, 6.07, 28.34], [0.89, 8.33, 28.25], [1.77, 6.46, 27.66], [4.69, 5.41, 27.54], [0.81, 5.2, 27.22]], "largest_force_eV_per_A": 0.045}, "notes_on_the_results": {"warnings": ["The slab of BeO₂H₂ carries a field, by which its levels are put 0.16 eV lower at the interface than in its middle. The values are less sure for that.", "The joined cell has rearranged, moving an atom of O in TeO₂ by 1.3 Å, and another search could end elsewhere."]}, "run_times": ["structure search with the learned potential PET-MAD and D3 (160 atoms): 605 s on 16 vCPUs (AMD EPYC).", "r²SCAN+rVV10 potentials and edges of a bulk crystal in our DFT code, 2 runs (12 to 20 atoms): 5 to 7 s each on 16 vCPUs (AMD EPYC).", "HSE06 band edges of a bulk crystal in our DFT code, 2 runs (12 to 20 atoms): 10 to 13 s each on 16 vCPUs (AMD EPYC, Intel Xeon).", "r²SCAN+rVV10 relaxation of a slab in our DFT code, 5 runs (60 to 160 atoms): 48 to 610 s each on 16 vCPUs (Intel Xeon).", "r²SCAN+rVV10 single point of a slab in our DFT code, 5 runs (60 to 160 atoms): 58 to 238 s each on 16 vCPUs (Intel Xeon)."]}